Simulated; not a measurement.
{"formula": "Ca3NiAl3Sn2", "space_group": "P-62m", "property": "plasma frequency and Fermi velocity", "method": {"name": "r²SCAN", "program": "The DFT code and BoltzTraP2 26.3.1", "known_error": "In our tests on 28 metals, its plasma frequencies missed the measured ones by 13% in the median and were mostly too high, most of all in the magnets Fe and FeSn, at 1.7 and 2.6 times the measured."}, "notes": ["BoltzTraP2 interpolated the bands from 96 irreducible k-points. The sums over the Fermi surface are at 300 K, without spin–orbit coupling. The plasma frequency is Drude's, unscreened. All electrons are taken to have one mean free path λ, which isn't calculated. Correlations that make electrons heavier are left out."], "values": {"plasma_frequency_eV": 3.3, "rms_fermi_velocity_1e5_m_per_s": 5.48, "resistivity_times_mean_free_path_1e-16_ohm_m2": 26.8, "lowest_plasma_frequency_eV": 2.93, "highest_plasma_frequency_eV": 3.47, "resistivity_times_mean_free_path_along_best_axis_1e-16_ohm_m2": 25.3, "resistivity_times_mean_free_path_along_worst_axis_1e-16_ohm_m2": 30.4}, "structure": {"cell": {"a": 7.217, "c": 4.429}, "sites": [["Ca", "3f", 0.4014, 0, 0], ["Ni", "1a", 0, 0, 0], ["Al", "3g", 0.7823, 0, 0.5], ["Sn", "2d", "1/3", "2/3", 0.5]], "relaxed_in": "r²SCAN", "starting_structure": "a guess, made by putting other elements into a known structure and scaling its cell"}, "ground_state": {"method": "r²SCAN", "program": "dft", "energy_above_hull_meV_per_atom": 131, "magnetic_order": "none"}, "notes_on_the_results": {"notes": ["The plasma frequency is 3.47 eV in the ab plane and 2.93 along c, with a root mean square of 3.30. On their own k-mesh, these sums have 0.31 states per eV and atom at the Fermi level.", "The resistivity times λ is 25.3 × 10⁻¹⁶ Ω m² in the ab plane and 30.4 along c, with a harmonic mean of 26.8."]}, "run_times": {"this_property": ["r²SCAN single point with band energies, 2 runs (9 atoms, 324 k-points): 23 s (bands at 48 k-points) and 24 s (bands at 96 k-points) on 4 vCPUs (AMD EPYC).", "r²SCAN single point with band energies (9 atoms, 324 k-points, bands at 320 k-points): 14 s on 16 vCPUs (AMD EPYC).", "BoltzTraP2, band interpolation and Boltzmann transport, 2 runs (9 atoms, 5 bands): 3 s (48 irreducible k-points) and 4 s (96 irreducible k-points) on 4 vCPUs (AMD EPYC).", "Together these used 7.3 vCPU-minutes."]}}